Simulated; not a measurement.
{"series": "Pairs of an interstitial Li with a defect on a site of N in wurtzite GaN, at the charge +1", "what_changes": "the partner", "about": "These values are gathered from the members' own records, and the series may have further members that aren't given here. A pair of members is compared in the methods that have both. The methods disagree on it if two put it in opposite orders, each by more than any stated margin, and it's otherwise too close to tell if one is within that margin. Signs are counted likewise. A percentage is null where the mean size is within the margin. Agreement between methods doesn't show that they're right.", "quantities": [{"quantity": "the relaxation volume with the Fermi level tied to the conduction band's edge, in Å³", "methods_and_checks": ["Plane-wave PAW DFT, from supercells' stresses, with each method on its own lattice. Against measurements, and as a share of their mean size, HSE06 missed the volumes of 12 dopants in Si, Ge, GaAs and diamond by 20% on average, the pressure shifts of 16 levels in Si, Ge, GaAs and InP by 19%, and the traceless dipoles of 6 defects in Si and diamond by 26%, with every clear sign right. Most of those levels' shifts are largely the band's own. No other host was checked, and so no oxide or nitride."], "members": [{"member": "As on a site of N", "HSE06": 28.0, "DD-r²SCAN": 27.6, "r²SCAN": 28.0}, {"member": "P on a site of N", "HSE06": 25.1, "DD-r²SCAN": 24.8, "r²SCAN": 25.0}], "agreement": {"margin": 0.7, "all methods": {"on_each_member's_sign": {"agree": 2, "disagree": 0}, "on_each_pair's_order": {"agree": 1, "disagree": 0}}, "DD-r²SCAN against HSE06": {"on_each_member's_sign": {"agree": 2, "disagree": 0}, "on_each_pair's_order": {"agree": 1, "disagree": 0}, "mean_difference": -0.35, "mean_absolute_difference_as_percent_of_the_mean_size": 1.3, "mean_absolute_difference_in_changes_between_members_as_percent_of_their_mean_size": 3.4}, "r²SCAN against HSE06": {"on_each_member's_sign": {"agree": 2, "disagree": 0}, "on_each_pair's_order": {"agree": 1, "disagree": 0}, "mean_difference": -0.05, "mean_absolute_difference_as_percent_of_the_mean_size": 0.2, "mean_absolute_difference_in_changes_between_members_as_percent_of_their_mean_size": 3.4}}}]}